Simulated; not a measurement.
{"series": "Adsorption of AcOH on hydroxylated Al₂O₃", "what_changes": "its form and face", "about": "These values are gathered from the members' own records, and the series may have further members that aren't given here. A pair of members is compared in the methods that have both. The methods disagree on it if two put it in opposite orders, each by more than any stated margin, and it's otherwise too close to tell if one is within that margin. Signs are counted likewise. A percentage is null where the mean size is within the margin. Agreement between methods doesn't show that they're right.", "quantities": [{"quantity": "adsorption energy, in eV", "methods_and_checks": ["Plane-wave PAW DFT, with one adsorbate in a periodic slab's cell. A learned potential proposed the poses, r²SCAN+rVV10 relaxed the best, and the other functionals took its lowest structure, which they relaxed again on metals and left as it was elsewhere, so another form may be lower in them. Each value is for the lowest structure found in which the adsorbate stays whole, counted from the clean slab and the free adsorbate, and is negative for binding. A member that reacted in every start, or in effect in its lowest structure, is missing. Reactions weren't searched for and no barrier was calculated, so a member with no remark on a lower product may be only metastable too. Members can also differ in their cell, as each one's coverage shows, and unlike surfaces in their slab's thickness and in how fully they're ended."], "members": [{"member": "hydroxylated α-Al₂O₃(0001), with 15.3 bridging OH per nm²", "note": "0.7 per nm²; hydrogen-bonded; its class is unchecked against measurements", "r²SCAN+rVV10": -1.03, "rev-vdW-DF2": -0.97, "RPBE-D3": -0.93, "HSE06-D3": -1.02, "ωB97M-V": -0.95}, {"member": "hydroxylated α-Al₂O₃(1-102), with 4.1 terminal OH and 4.1 bridging OH per nm²", "note": "0.8 per nm²; O bonded to the surface's Al at 1.78 Å, hydrogen-bonded, with 4 Al–O bonds of the slab opened; counted from a metastable form of the clean slab; its class is unchecked against measurements", "r²SCAN+rVV10": -2.07, "rev-vdW-DF2": -1.77, "RPBE-D3": -1.5, "HSE06-D3": -1.91, "ωB97M-V": -2.09}, {"member": "amorphous Al₂O₃ with 7.2 OH per nm²", "note": "0.9 per nm²; O bonded to the surface's Al at 1.90 Å, hydrogen-bonded; counted from a metastable form of the clean slab; its class is unchecked against measurements", "r²SCAN+rVV10": -1.43, "rev-vdW-DF2": -1.28, "RPBE-D3": -1.12, "HSE06-D3": -1.33, "ωB97M-V": -1.34}], "agreement": {"margin": 0.05, "all methods": {"on_each_member's_sign": {"agree": 3, "disagree": 0}, "on_each_pair's_order": {"agree": 3, "disagree": 0}}, "rev-vdW-DF2 against r²SCAN+rVV10": {"on_each_member's_sign": {"agree": 3, "disagree": 0}, "on_each_pair's_order": {"agree": 3, "disagree": 0}, "mean_difference": 0.17, "mean_absolute_difference_as_percent_of_the_mean_size": 11.3, "mean_absolute_difference_in_changes_between_members_as_percent_of_their_mean_size": 23.1}, "RPBE-D3 against r²SCAN+rVV10": {"on_each_member's_sign": {"agree": 3, "disagree": 0}, "on_each_pair's_order": {"agree": 3, "disagree": 0}, "mean_difference": 0.327, "mean_absolute_difference_as_percent_of_the_mean_size": 21.6, "mean_absolute_difference_in_changes_between_members_as_percent_of_their_mean_size": 45.2}, "HSE06-D3 against r²SCAN+rVV10": {"on_each_member's_sign": {"agree": 3, "disagree": 0}, "on_each_pair's_order": {"agree": 3, "disagree": 0}, "mean_difference": 0.09, "mean_absolute_difference_as_percent_of_the_mean_size": 6.0, "mean_absolute_difference_in_changes_between_members_as_percent_of_their_mean_size": 14.4}, "ωB97M-V against r²SCAN+rVV10": {"on_each_member's_sign": {"agree": 3, "disagree": 0}, "on_each_pair's_order": {"agree": 3, "disagree": 0}, "mean_difference": 0.05, "mean_absolute_difference_as_percent_of_the_mean_size": 4.2, "mean_absolute_difference_in_changes_between_members_as_percent_of_their_mean_size": 10.6}}}]}